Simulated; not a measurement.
{"step": "AlHI* → AlI* + H*", "face": "NiAl(110)", "method": "r²SCAN+rVV10 single points in two plane-wave PAW programs, our DFT code and VASP 6.6.1 (at 600 eV, mostly on its GW or hard potentials, with real-space projectors and from a rough start in RPBE), on a saddle and the minima on its two sides, as rev-vdW-DF2 made them from a learned potential's path. They share the slab of 64 atoms, the k-mesh and the smearing. Both values are without spin, so that they can be compared. rev-vdW-DF2 found no moment at the saddle, though r²SCAN may have a lower, magnetic state. The minima needn't be the lowest states of the reactants and products, and a star marks what is adsorbed. This tests the programs, and says nothing of the functional's own error.", "bonded": {"before": "Al to 2 Al and 2 Ni; H to 1 Ni", "top": "Al to 2 Al and 2 Ni; H to 1 Ni", "after": "Al to 2 Al and 2 Ni; H to 1 Al and 2 Ni"}, "top_above_the_minimum_before_it_eV": {"our DFT code": 0.06, "VASP": 0.06, "difference": "0.000 eV, of values near zero"}, "top_above_the_minimum_after_it_eV": {"our DFT code": 0.177, "VASP": 0.183, "difference": "0.006 eV, 3.3% of their mean size"}, "run_times": ["r²SCAN+rVV10 single point on a slab in our DFT code, with a search for lower electronic states, 3 runs (67 atoms): 123 to 139 s each on 16 vCPUs (AMD EPYC)."]}